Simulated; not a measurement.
{"property": "segregation of a dopant, solute or vacancy to a planar fault", "host": "Si", "host_structure": "hexagonal-diamond", "fault": "I3 (T2) stacking fault on (0 0 0 1)", "guest": "Tl on a site of Si, at a charge of −1", "series": ["Guests on sites of Si at the I3 (T2) stacking fault on (0 0 0 1) in hexagonal-diamond Si"], "definition": "A segregation energy is that of the cell with the guest at a site, less that with it at the reference, 14.6 Å from the fault's middle. A negative one means that the fault binds the guest. The cell has a uniform background of opposite charge, and no free carriers. The record is for this charge alone, which needn't be the stable one.", "method": "r²SCAN in VASP 6.6.1, with plane waves and PAW, in a fixed periodic cell of 240 sites, in which the faults lie 32 Å apart and the guest 13.3 Å from its images. The learned potential PET-MAD, which knows no charge, relaxed 24 starts, with the guest or its neighbours pushed off each site. r²SCAN relaxed every atom, from each ideal site, shaken and without symmetry. It took the PAW files Si and Tl_d, and our own optimiser moved the atoms. Any Bader charges are critic2's, on VASP's grid, and any moments are within the PAW spheres. The plane waves had a cutoff of 350 eV, with Gaussian smearing of 0.01 eV, and energies are taken to zero width. The k-mesh was 2×2×1, shifted off Γ. Each final structure was run with and without spin, unless it had closed shells and a gap of over 0.4 eV, and the lower state kept. HSE06 and PBEsol repeated the main sites as single points on r²SCAN's structures, at 350 and 350 eV. The structures were scaled by 0.999 for PBEsol, which brings the pure host to that functional's own volume. HSE06 began from r²SCAN's spin, at the one k-point (¼, ¼, ¼) and with a coarser grid for the orbitals, and its energies add r²SCAN's change from those to its own mesh and grid. There is no spin–orbit coupling, and no vibration or temperature. Neighbours are listed out to 2.87 Å, or to 1.22 times the nearest one's distance if that is more. The clean fault's and the perfect crystal's values are from smaller cells, with their own meshes and cutoffs. VASP's warning BRMIX is harmless where it comes from starting a charged cell with neutral atoms' densities.", "known_errors": "No segregation energy has been checked against a measurement. Wider or longer cells moved ten guests' energies by 0.003 eV (3%) on average, and at most by 0.019. A search with about three times the starts, and harder shakes, changed one of 32 cases drawn at random by over 0.01 eV: an interstitial H, by 0.08. None of those guests had a lone pair. Any checks and tests that are quoted were made in another program, our DFT code, on like cells. On 33 cases in semiconductors, the two programs' segregation energies differed on average by 0.005 eV (2%) in r²SCAN and 0.004 (2%) in HSE06, and at most by 0.04 of 1.5 eV.", "segregation_energy_on_the_site_nearest_the_fault's_middle_eV": {"r2SCAN": 0.016, "HSE06": 0.015, "PBEsol": 0.012}, "agreement": "The methods agree on the sign. They span 0.004, or 28% of their mean size.", "sites": [{"height_ang": -1.19, "segregation_energy_eV": {"r2SCAN": 0.016, "HSE06": 0.015, "PBEsol": 0.012}, "r2SCAN": {"without_the_guest": {"stacking": "hexagonal", "neighbours_ang": "3 Si at 2.349, 1 Si at 2.372"}, "neighbours_ang": "3 Si at 2.521, 1 Si at 2.536", "move_off_the_site_ang": 0.02, "bader_charge_e": -0.3, "gap_on_a_mesh_that_misses_the_band_edges_eV": 0.75}}, {"height_ang": -1.98, "segregation_energy_eV": {"r2SCAN": 0.079, "HSE06": 0.076, "PBEsol": 0.071}, "r2SCAN": {"without_the_guest": {"stacking": "cubic", "neighbours_ang": "4 Si at 2.350"}, "neighbours_ang": "1 Si at 2.517, 3 Si at 2.526", "move_off_the_site_ang": 0.0, "bader_charge_e": -0.3, "gap_on_a_mesh_that_misses_the_band_edges_eV": 0.74}}, {"height_ang": -4.33, "segregation_energy_eV": {"r2SCAN": 0.081}, "r2SCAN": {"without_the_guest": {"stacking": "cubic", "neighbours_ang": "4 Si at 2.350"}, "neighbours_ang": "1 Si at 2.517, 3 Si at 2.526", "move_off_the_site_ang": 0.01, "bader_charge_e": -0.3, "gap_on_a_mesh_that_misses_the_band_edges_eV": 0.7}}, {"height_ang": -5.13, "segregation_energy_eV": {"r2SCAN": 0.029}, "r2SCAN": {"without_the_guest": {"stacking": "hexagonal", "neighbours_ang": "3 Si at 2.349, 1 Si at 2.371"}, "neighbours_ang": "3 Si at 2.519, 1 Si at 2.531", "move_off_the_site_ang": 0.01, "bader_charge_e": -0.3, "gap_on_a_mesh_that_misses_the_band_edges_eV": 0.7}}, {"height_ang": -13.83, "segregation_energy_eV": {"r2SCAN": -0.001}, "r2SCAN": {"without_the_guest": {"stacking": "hexagonal", "neighbours_ang": "3 Si at 2.351, 1 Si at 2.369"}, "neighbours_ang": "4 Si at 2.529", "move_off_the_site_ang": 0.02, "bader_charge_e": -0.3, "gap_on_a_mesh_that_misses_the_band_edges_eV": 0.59}}, {"height_ang": 14.63, "role": "the reference", "stands_at_eV": 0.0, "r2SCAN": {"without_the_guest": {"stacking": "hexagonal", "neighbours_ang": "3 Si at 2.351, 1 Si at 2.369"}, "neighbours_ang": "4 Si at 2.529", "move_off_the_site_ang": 0.02, "bader_charge_e": -0.3, "gap_on_a_mesh_that_misses_the_band_edges_eV": 0.59}}], "clean_fault_r2SCAN": {"energy_mJ_per_m2": -84.4, "expansion_along_the_normal_ang": -0.052, "volume_for_each_site_ang3": 20.08}, "perfect_crystal_r2SCAN": {"space_group": "P6_3/mmc (194)", "unstrained_cell_to_which_the_indices_refer": {"a_ang": 3.829, "b_ang": 3.829, "c_ang": 6.337, "alpha": 90.0, "beta": 90.0, "gamma": 120.0}, "bulk_modulus_at_fixed_shape_and_sites_GPa": 97, "unstrained_gap_on_its_own_denser_mesh_eV": 0.62}, "structures_r2SCAN": {"about": "The atoms are those nearest the guest, in Å from it, with z along the fault's normal.", "cell_ang": [[11.487, -6.632, 0.0], [0.0, 13.264, 0.0], [0.0, 0.0, 31.632]], "at_a_height_of_-1.19_ang": ["Tl 0.000 0.000 0.000", "Si -2.051 -1.183 -0.867", "Si 0.000 2.368 -0.866", "Si 2.050 -1.184 -0.867", "Si 0.000 0.000 2.536", "Si 1.919 3.362 -0.033", "Si 3.870 -0.019 -0.033", "Si -1.953 -3.343 -0.033", "Si 1.951 -3.343 -0.033", "Si -3.871 -0.018 -0.033", "Si -1.920 3.362 -0.033", "Si 1.925 -1.111 3.191", "Si -1.925 -1.111 3.191", "Si 0.000 2.223 3.191", "Si -0.001 2.247 -3.187", "Si 1.946 -1.124 -3.187", "Si -1.947 -1.124 -3.187"], "at_the_reference": ["Tl 0.000 0.000 0.000", "Si -0.001 0.000 2.526", "Si -2.054 -1.186 -0.879", "Si 2.054 -1.186 -0.879", "Si 0.000 2.372 -0.879", "Si 1.918 3.361 -0.033", "Si 3.870 -0.019 -0.033", "Si 1.950 -3.342 -0.033", "Si -1.919 3.360 -0.033", "Si -1.953 -3.342 -0.033", "Si -3.871 -0.019 -0.033", "Si 1.924 -1.111 3.194", "Si -0.001 2.222 3.194", "Si -1.925 -1.111 3.194", "Si 1.941 -1.120 -3.214", "Si 0.000 2.241 -3.215", "Si -1.941 -1.120 -3.215", "Si 0.000 0.000 -3.958"]}, "run_times": ["r²SCAN relaxation of the perfect crystal, in VASP (4 atoms): 144 s on 16 vCPUs (AMD EPYC).", "r²SCAN relaxation of a fault, with single points of it and of the perfect crystal, in VASP (20 atoms): 182 s on 32 vCPUs (AMD EPYC).", "a search of a guest's sites and forms on the learned potential PET-MAD (240 atoms): 136 s on 16 vCPUs (AMD EPYC).", "r²SCAN runs of the wide cell without a guest, in VASP, 2 runs (240 atoms): 524 to 2,358 s each on 32 vCPUs (AMD EPYC).", "r²SCAN relaxation and single point of a guest at one site, in VASP, 6 runs (240 atoms): 1,479 to 2,479 s each on 32 vCPUs (AMD EPYC, Intel Xeon).", "HSE06 single points on r²SCAN's structures, in VASP, 3 runs (240 atoms): 1,807 to 2,324 s each on 32 vCPUs (AMD EPYC, Intel Xeon).", "PBEsol search for the perfect crystal's volume, in VASP (4 atoms): 27 s on 16 vCPUs (AMD EPYC).", "PBEsol single points on r²SCAN's structures, in VASP, 3 runs (240 atoms): 390 to 978 s each on 32 vCPUs (AMD EPYC)."]}